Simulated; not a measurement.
{"property": "energy of slip along a plane", "host": "CdSe", "host_structure": "zinc-blende", "slip": "slip by 1/6[1 1 -2] on (1 1 1), in the glide set, beside an intrinsic fault, as in twinning", "series": ["The slip by 1/6[1 1 -2] on (1 1 1), in the glide set, beside an intrinsic fault, as in twinning in zinc-blende crystals", "Slip in zinc-blende CdSe"], "definition": "It's the generalised stacking-fault energy: the excess over the perfect crystal, for each unit of area, as the crystal above a plane slips on that below. Its highest value is the unstable fault energy, and isn't a dislocation's Peierls barrier. On the straight path the atoms and the cell relax only along the normal. No atom relaxes along the vector, and the plane keeps its smallest cell, so a lower route may exist.", "method": "r²SCAN, with plane waves and PAW, in a leaning periodic cell of 12 atoms with no vacuum, and one slip plane in its 21 Å. The learned potential PET-MAD mapped 99 shifts, up to 0.9 Å to either side of the straight path. It found no route over 4% lower, and r²SCAN's top fell by under 2% when it was shaken and freed sideways. The plane waves faded out smoothly about a cutoff of 450 eV, with Gaussian smearing of 0.05 eV, and energies are taken to zero width. It was relaxed on 6×6×1 (generalised) k-points, and its energy is on 11×11×1 (generalised). The DFT code's search for lower electronic states ran on each final structure, and included magnetic ones. HSE06, PBEsol and LDA repeated the highest points and the end as single points on r²SCAN's structures, at 300, 300 and 300 eV. The structures were scaled by 0.992 for PBEsol and 0.980 for LDA, which brings the pure host to that functional's own volume. HSE06 took the coarser mesh, and its energies add r²SCAN's change from that to the finer one. There is no spin–orbit coupling, and no vibration or temperature. Neighbours are listed out to 3.24 Å, or to 1.22 times the nearest one's distance if that is more.", "known_errors": "The energy of slip hasn't been checked against measurements. Cells half as long again moved six curves' tops by 0.3% on average. A search on a wider grid, with about four times the points, found no lower unbroken path for any of 20 curves drawn at random.", "geometry_r2SCAN": {"vector_in_the_printed_cells_ang": [2.168, 1.252, 0.0], "its_length_ang": 2.504, "gap_between_the_atomic_planes_ang": 0.885}, "straight_path": {"highest_energy_mJ_per_m2": {"r2SCAN": 575, "HSE06": 559, "PBEsol": 604, "LDA": 672}, "its_share_of_the_vector": 0.5, "steepest_slope_r2SCAN_GPa": 7.68, "curve_r2SCAN": {"share_of_the_vector": [0.0, 0.1, 0.2, 0.3, 0.4, 0.5, 0.6, 0.7, 0.8, 0.9, 1.0], "energy_mJ_per_m2": [106, 293, 450, 545, 575, 543, 447, 291, 104], "restoring_stress_GPa": [0.0, 7.02, 7.26, 5.08, 2.5, -0.03, -2.55, -5.11, -7.25, -6.96, 0.0], "expansion_along_the_normal_ang": [0.0, 0.06, 0.17, 0.26, 0.32, 0.34, 0.32, 0.26, 0.16, 0.06, 0.0], "gap_on_the_mesh_eV": [1.64, 1.53, 1.34, 1.18, 1.08, 1.05, 1.09, 1.2, 1.36, 1.55, 1.65], "shortest_distance_across_the_plane_ang": ["Se–Cd 2.65", "Se–Cd 2.57", "Se–Cd 2.53", "Se–Cd 2.52", "Se–Cd 2.51", "Se–Cd 2.51", "Se–Cd 2.51", "Se–Cd 2.52", "Se–Cd 2.53", "Se–Cd 2.57", "Se–Cd 2.66"]}, "at_the_highest_point_r2SCAN": {"on_the_coarser_mesh_mJ_per_m2": 575, "nearest_inequivalent_atoms": [{"element": "Se", "height_ang": -4.15, "neighbours_ang": "1 Cd at 2.644, 3 Cd at 2.658", "bader_charge_e": -0.82}, {"element": "Cd", "height_ang": -3.26, "neighbours_ang": "1 Se at 2.631, 3 Se at 2.658", "bader_charge_e": 0.84}, {"element": "Se", "height_ang": -0.63, "neighbours_ang": "2 Cd at 2.508, 1 Cd at 2.631", "bader_charge_e": -0.83}, {"element": "Cd", "height_ang": 0.63, "neighbours_ang": "2 Se at 2.508, 1 Se at 2.622", "bader_charge_e": 0.8}, {"element": "Se", "height_ang": 3.25, "neighbours_ang": "1 Cd at 2.622, 3 Cd at 2.660", "bader_charge_e": -0.82}, {"element": "Cd", "height_ang": 4.15, "neighbours_ang": "1 Se at 2.643, 3 Se at 2.660", "bader_charge_e": 0.82}], "cell_ang": [[4.337, 0.0, 0.0], [2.168, 3.756, 0.0], [-1.084, 1.878, 21.582]], "atoms_ang": ["Cd 2.168 1.252 0.386", "Se 2.168 1.252 3.029", "Cd 4.337 2.504 3.933", "Se 4.337 2.504 6.576", "Cd 2.168 1.252 7.468", "Se 2.168 1.252 10.099", "Cd 1.084 3.130 11.359", "Se 1.084 3.130 13.982", "Cd 3.253 4.382 14.881", "Se 3.253 4.382 17.524", "Cd 3.253 1.878 18.425", "Se 3.253 1.878 21.068"]}}, "perfect_crystal_r2SCAN": {"space_group": "F-43m (216)", "unstrained_cell_to_which_the_indices_refer": {"a_ang": 6.133, "b_ang": 6.133, "c_ang": 6.133, "alpha": 90.0, "beta": 90.0, "gamma": 90.0}, "bulk_modulus_at_fixed_shape_and_sites_GPa": 52, "unstrained_gap_eV": 1.05, "atoms": [{"element": "Cd", "neighbours_ang": "4 Se at 2.656", "bader_charge_e": 0.82}, {"element": "Se", "neighbours_ang": "4 Cd at 2.656", "bader_charge_e": -0.82}]}, "run_times": ["r²SCAN relaxation of the perfect crystal, in the DFT code (2 atoms): 11 s on 8 vCPUs (AMD EPYC).", "a search of paths of slip on the learned potential PET-MAD (8 atoms): 28 s on 16 vCPUs (Intel Xeon).", "r²SCAN single points of the perfect crystal, in the DFT code (12 atoms): 30 s on 8 vCPUs (AMD EPYC 9755).", "r²SCAN relaxations and single points along a slip, in the DFT code, 2 runs (12 atoms): 37 to 663 s each on 16 vCPUs (AMD EPYC, Intel Xeon).", "HSE06 single points on r²SCAN's structures, in the DFT code (12 atoms): 247 s on 16 vCPUs (Intel Xeon).", "PBEsol search for the perfect crystal's volume, in the DFT code (2 atoms): 5 s on 8 vCPUs (AMD EPYC).", "PBEsol single points on r²SCAN's structures, in the DFT code (12 atoms): 51 s on 16 vCPUs (Intel Xeon).", "LDA search for the perfect crystal's volume, in the DFT code (2 atoms): 4 s on 8 vCPUs (AMD EPYC).", "LDA single points on r²SCAN's structures, in the DFT code (12 atoms): 26 s on 16 vCPUs (AMD EPYC)."]}